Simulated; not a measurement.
{"formula": "Gd3BiSn4O14", "space_group": "R-3m", "property": "orbital make-up of the electronic states", "method": {"name": "r²SCAN, with Löwdin's projections of the states", "program": "our DFT code", "known_error": "In our tests on 61 crystals, our DFT code and VASP agreed within 0.05 eV on a centre and 1 point on a share nine times in ten, but another choice of orbitals often changes a share by 10 to 60% of itself, and typically moves a centre by 0.1 eV, or by 0.3 for an early metal's d and 0.7 for a metal's p."}, "notes": ["Our DFT code projects the states on free atoms' orbitals, made orthogonal by Löwdin's method, and our own script averages over energy, so counts and shares are approximate.", "A shell's centre is the mean energy of the middle 80% of its filled states, over all its element's atoms, and its marks are the means around their 10% and 90% points. Its count includes its share of the bonds, so a formally empty shell has one too.", "What a shell has below the lowest energy that is counted, as in the 2s bands of N, O and F, is left out, so its count can be short.", "r²SCAN puts Gd's filled 4f states about 3 eV too high, and its empty ones too low.", "Energies are from the valence-band top, and states are counted down to −12 eV, or −17 for Bi 6s and Sn 5s. A shell may have gaps between its marks, so its centre is a mean and needn't be a level. Weight in a distant band can pull a mark far out, and the centre too.", "The shares of the highest filled and the lowest empty state are means over any states that are degenerate with them. Those within 0.3 eV can differ, since a flatter band nearby can outweigh that state.", "The rest of the states lies in shells that aren't named, such as most elements' outer s, or in no orbital, as between the atoms. At the lowest empty state it is so large that the named shells are a poor description. Most metals' empty p shells aren't projected on, so their neighbours' counts and shares take in part of that weight.", "The d shell of Gd is wide enough to take in part of the neighbours' states, so its weight in the filled states can be too high.", "These states are calculated without spin–orbit coupling, which would split Bi 6p, Gd 4f and Sn 5p.", "The remaining notes are on the crystal's structure and ground state.", "r²SCAN can choose the wrong magnetic order, or give one to a crystal that really has none."], "caution": "The crystal's structure or ground state is in some doubt; see the notes after the results.", "values": {"filled_shells": {"Gd 5d": {"electrons_per_atom": 1.1, "centre_eV": -2.6, "lower_mark_eV": -4.5, "upper_mark_eV": -1.0}, "Gd 4f": {"electrons_per_atom": 7.1, "centre_eV": -2.61, "lower_mark_eV": -2.9, "upper_mark_eV": -2.0}, "Bi 6s": {"electrons_per_atom": 1.9, "centre_eV": -7.82, "lower_mark_eV": -9.2, "upper_mark_eV": -0.2}, "Bi 6p": {"electrons_per_atom": 1.2, "centre_eV": -3.5, "lower_mark_eV": -4.5, "upper_mark_eV": -2.0}, "Sn 5s": {"electrons_per_atom": 0.7, "centre_eV": -6.22, "lower_mark_eV": -9.0, "upper_mark_eV": -3.9}, "Sn 5p": {"electrons_per_atom": 0.9, "centre_eV": -3.67, "lower_mark_eV": -5.1, "upper_mark_eV": -1.8}, "O 2p": {"electrons_per_atom": 5.0, "centre_eV": -2.17, "lower_mark_eV": -4.8, "upper_mark_eV": -0.6}}, "shares_within_0.3_eV_of_the_valence_band_top_percent": {"O 2p": 81, "Bi 6s": 11, "Gd 5d": 3, "Gd 4f": 2, "the rest": 2}, "shares_within_0.3_eV_of_the_conduction_band_bottom_percent": {"Sn 5s": 34, "O 2p": 20, "Gd 5d": 3, "Bi 6p": 3, "Bi 6s": 2, "Gd 4f": 1, "Sn 5p": 1, "the rest": 35}, "shares_of_the_highest_filled_state_percent": {"O 2p": 74, "Bi 6s": 18, "Gd 5d": 3, "Gd 4f": 3, "the rest": 2}, "shares_of_the_lowest_empty_state_percent": {"Sn 5s": 36, "O 2p": 18, "Gd 5d": 4, "Bi 6s": 2, "the rest": 40}, "other_spins_edge_below_the_valence_band_top_eV": 0.05, "other_spins_edge_above_the_conduction_band_bottom_eV": 0.03, "top_and_bottom_have_opposite_spins": false}, "structure": {"cell": {"a": 7.447, "c": 18.151}, "sites": [["Gd", "9d", 0.5, 0, 0.5], ["Bi", "3a", 0, 0, 0], ["Sn", "3b", 0, 0, 0.5], ["Sn", "9e", 0.5, 0, 0], ["O", "6c", 0, 0, 0.1278], ["O", "18h", 0.1382, 0.8618, 0.6959], ["O", "18h", 0.1398, 0.8602, 0.445]], "relaxed_in": "r²SCAN", "starting_structure": "a guess, made by putting other elements into another crystal's structure, and relaxing or resizing it with learned potentials"}, "ground_state": {"method": "r²SCAN", "program": "our DFT code", "energy_above_hull_meV_per_atom": 4, "magnetic_order": "ferrimagnetic", "kind_of_order_is_decided_in_this_method": false}, "notes_on_the_results": {"notes": ["The remaining notes are on the crystal's structure and ground state.", "The magnetic order is undecided, since the lowest states are too close to rank with confidence.", "The gap depends on the order: in r²SCAN and on the same k-points, another state, with opposed spins and no net moment, has a gap that is 0.05 eV wider.", "Without spin–orbit coupling, a wide gap in r²SCAN of an oxide of Bi is typically within about 10% of the measured edge of absorption."]}, "run_times": {"this_property": ["Our DFT code, r²SCAN single point with density of states (22 atoms, 4×4×4 k-mesh, 9×9×9 k-mesh for the density of states, spin-polarised): 2.9 min on 16 vCPUs (Intel Xeon)."]}}